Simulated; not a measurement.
{"formula": "BaLa2Ti3O10", "space_group": "P2_1/m", "property": "orbital make-up of the electronic states", "method": {"name": "r²SCAN, with Löwdin's projections of the states", "program": "our DFT code", "known_error": "In our tests on 61 crystals, our DFT code and VASP agreed within 0.05 eV on a centre and 1 point on a share nine times in ten, but another choice of orbitals often changes a share by 10 to 60% of itself, and typically moves a centre by 0.1 eV, or by 0.3 for an early metal's d and 0.7 for a metal's p."}, "notes": ["Our DFT code projects the states on free atoms' orbitals, made orthogonal by Löwdin's method, and our own script averages over energy, so counts and shares are approximate.", "A shell's centre is the mean energy of the middle 80% of its filled states, over all its element's atoms, and its marks are the means around their 10% and 90% points. Its count includes its share of the bonds, so a formally empty shell has one too.", "What a shell has below the lowest energy that is counted, as in the 2s bands of N, O and F, is left out, so its count can be short.", "Energies are from the valence-band top, and states are counted down to −12 eV, or −17 for Ba 5p. A shell may have gaps between its marks, so its centre is a mean and needn't be a level. Weight in a distant band can pull a mark far out, and the centre too.", "The shares of the highest filled and the lowest empty state are means over any states that are degenerate with them. Those within 0.3 eV can differ, since a flatter band nearby can outweigh that state.", "The rest of the states lies in shells that aren't named, such as most elements' outer s, or in no orbital, as between the atoms. Most metals' empty p shells aren't projected on, so their neighbours' counts and shares take in part of that weight.", "The empty d shell of Ba is projected on for the shares, and not for the counts.", "The d shells of Ba and La are wide enough to take in part of the neighbours' states, so their weight in the filled states can be too high.", "The f shell of La is empty in the free atom, so its count is mixed in from other states, and its weight in the filled states depends much on the projection.", "These states are calculated without spin–orbit coupling, which would split Ba 5p.", "The remaining notes are on the crystal's structure and ground state.", "The gap in r²SCAN is typically 20 to 30% too narrow, by our tests."], "structure": {"cell": {"a": 7.741, "b": 7.65, "c": 14.549, "beta": 97.55}, "sites": [["Ba", "2e", 0.132, 0.25, 0.5384], ["Ba", "2e", 0.6329, 0.25, 0.521], ["La", "2e", 0.204, 0.25, 0.8488], ["La", "2e", 0.2892, 0.25, 0.1499], ["La", "2e", 0.7144, 0.25, 0.8514], ["La", "2e", 0.7879, 0.25, 0.1527], ["Ti", "2a", 0, 0, 0], ["Ti", "2b", 0.5, 0, 0], ["Ti", "4f", 0.0767, 0.0007, 0.295], ["Ti", "4f", 0.4278, 0.001, 0.707], ["O", "2e", 0.0586, 0.25, 0.0042], ["O", "2e", 0.0636, 0.25, 0.2657], ["O", "2e", 0.4408, 0.25, 0.7489], ["O", "2e", 0.4424, 0.25, 0.9823], ["O", "2e", 0.5775, 0.25, 0.2823], ["O", "2e", 0.9249, 0.25, 0.7328], ["O", "4f", 0.0285, 0.506, 0.1325], ["O", "4f", 0.1098, 0.515, 0.4162], ["O", "4f", 0.182, 0.0093, 0.7318], ["O", "4f", 0.2508, 0.5556, 0.0023], ["O", "4f", 0.3163, 0.0029, 0.2622], ["O", "4f", 0.403, 0.0365, 0.5868], ["O", "4f", 0.4656, 0.5338, 0.8679]], "relaxed_in": "r²SCAN", "starting_structure": "a guess, made by putting other elements into another crystal's structure, and relaxing or resizing it with learned potentials"}, "values": {"filled_shells": {"Ba 5p": {"electrons_per_atom": 5.9, "centre_eV": -10.34, "lower_mark_eV": -10.7, "upper_mark_eV": -9.4}, "La 5d": {"electrons_per_atom": 1.1, "centre_eV": -2.56, "lower_mark_eV": -3.9, "upper_mark_eV": -0.7}, "La 4f": {"electrons_per_atom": 0.2, "centre_eV": -1.5, "lower_mark_eV": -3.3, "upper_mark_eV": -0.3}, "Ti 3d": {"electrons_per_atom": 2.0, "centre_eV": -2.82, "lower_mark_eV": -3.9, "upper_mark_eV": -1.3}, "O 2p": {"electrons_per_atom": 4.9, "centre_eV": -1.91, "lower_mark_eV": -3.7, "upper_mark_eV": -0.4}}, "shares_within_0.3_eV_of_the_valence_band_top_percent": {"O 2p": 94, "La 5d": 2, "La 4f": 1, "Ti 3d": 1, "the rest": 2}, "shares_within_0.3_eV_of_the_conduction_band_bottom_percent": {"Ti 3d": 93, "O 2p": 3, "La 5d": 2, "La 4f": 1}, "shares_of_the_highest_filled_state_percent": {"O 2p": 94, "La 5d": 2, "La 4f": 2, "the rest": 1}, "shares_of_the_lowest_empty_state_percent": {"Ti 3d": 96, "La 5d": 2, "La 4f": 1}}, "ground_state": {"method": "r²SCAN", "program": "our DFT code", "energy_above_hull_meV_per_atom": 0, "magnetic_order": "none"}, "notes_on_the_results": {"notes": ["The highest energy at which Ba 5p holds most of the states is −9.92 eV, and the next band begins 5.45 eV above that."]}, "run_times": {"this_property": ["Our DFT code, r²SCAN single point with density of states, 2 runs (64 atoms, 48 k-points, 256-point k-mesh for the density of states): 10 to 12 min each on 16 vCPUs (Intel Xeon).", "Of these, the runs added for the analysis of the shells (methods run: r²SCAN) used 2.8 vCPU-hours.", "Of these, the runs added for the analysis of the band edges (methods run: r²SCAN) used 3.3 vCPU-hours.", "A calculation may also rest on runs that weren't added for it."]}}